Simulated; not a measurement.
{"film": "amorphous Ga–Zn oxide (Ga:Zn = 5:1)", "defect": "one added Cl", "series": "Added Cl atoms in amorphous Ga–Zn oxide (Ga:Zn = 5:1), from site to site", "method": "Plane-wave PAW DFT in our DFT code, at the one k-point (¼, ¼, ¼) and at the film's own fixed lattice. r²SCAN found the structures, with the middle of a smooth cutoff at 330 eV in the searches and then at 540 eV. HSE06, DD-PBE0 and HISS are single points at those structures, at 510 eV. DD-PBE0 has 1/ε∞ = 0.309 of exact exchange, by the film's calculated ε∞, and HISS is a double range-separated hybrid. An even number of electrons was relaxed without spin, and then tested for a lower magnetic state in r²SCAN, but not in the hybrids. \"HSE06, relaxed\" is no single point, but has each structure converged again in HSE06. At each charge DFT relaxed starting structures about the site. Where a first round of those gave a form of the wanted sort, with an even number of electrons, a learned potential proposed more. The lowest form of that sort was taken, which needn't be the lowest in the cell. Where hops were searched, it then settled, step by step, into any lower minimum that it reaches with its charge kept, either over less than 0.2 eV or, if that minimum is no hop away, by a way no higher than its lowest hop. The film wasn't annealed about it. Only the ion Cl⁻ was searched, between the film's atoms or in the place of an O that it pushes out. The first starts lay within about 3.5 Å of the chosen O, and were followed wherever they relaxed to. A hop moves the defect by over 1.5 Å, or changes which anions are bonded to each other. It keeps its charge all the way, and in r²SCAN has a barrier back of at least 0.15 eV. Ways on which the charge leaves for a band weren't aimed at, and don't count. A move of under 2.5 Å counts only if the ion both loses a metal and gains one. Changing places with an O was hardly searched. A hop may only cross the void that it's in, and leaving that can take several times as much, so the lowest doesn't show how mobile it is. A hop's barrier is r²SCAN's highest saddle over the start, with no zero-point energy or correction for images. Where it has several, those within 0.1 eV of that one were tested too, and some lower ones, as where its prefactor is large. Its rate adds the waiting time over any of them that lengthens the wait by a quarter or more in some method. An untested one may still be the slowest. A rate is along that one way, and counts no time in any minimum but the start. A hop's end may fall further. A single hop may be undone, so these aren't the activation energies of diffusion. Climbing-image nudged elastic bands (NEBs) ran towards the likeliest neighbouring minima. A saddle was sought at each hump, and any that converged was relaxed down both sides, until saddles, or NEBs with no hump, joined the two ends, or a few rounds had run. The lowest hops found are given, with each sort of end in turn. Rates are from harmonic transition-state theory with quantum modes and no thermal expansion, times Skodje and Truhlar's tunnelling factor for a parabolic barrier. A prefactor is one saddle's rate divided by exp(−barrier/kT), so it includes the zero-point energy, which the barrier leaves out. Every method's rate has r²SCAN's prefactor, in which any other mode within 15 cm⁻¹ of zero counts as 15. The modes are the whole cell's, at the lower cutoff. Structures and charges are r²SCAN's. A way that was still unjoined after a few rounds of NEBs was dropped, unless those put it under every joined hop, in which case more were run. In, Ga and Zn count as bonded to O, F or N within 2.65, 2.35 and 2.5 Å, and to Cl within 0.35 more. Two anions are bonded within 2.1 Å, or 2.3 with Cl. A metal's count of O leaves out an added O₂. Its bond to O is broken or made if it passes that length by 0.15 Å on both sides.", "film's_making": "The film is modelled by 8 cubic, periodic and stoichiometric cells of 174 atoms, with no surface and no hydrogen of their own. A learned potential cooled each from a melt, at 10 K/ps from 1,900 to 700 K, at no pressure. r²SCAN relaxed the cells to zero pressure, though a cube keeps a shear stress of about 1 GPa, and aged them: it put a vacancy (neutral, and +2) or a proton at each O, or a hydride beside each metal atom, relaxed, undid that and relaxed again, and kept any form that was over 0.04 eV lower with no O–O or metal–metal bond. A wider search can still find lower ones. A sputtered or ALD film isn't made so, and its structure may differ.", "known_errors": "At 14 sites of seven such defects in two compositions, r²SCAN's search was repeated with about twice the starts and paths. Two, of F and Cl in an O's place, found lower starts and hadn't ended. Of the others' 14 lowest barriers, eight stayed within 0.05 eV, and six fell, by 3 to 23%, so a lower hop is often missed. Converged again in cells four times as large, in r²SCAN at the lower cutoff, 13 barriers moved by 0.06 eV (root mean square; 4% of their mean), and one of them by about 20%. Another, which moves 26 atoms, didn't converge there. At the same structures, 94 r²SCAN barriers, none of them O₂'s, differed in VASP by 0.05 eV (root mean square; 4% of their mean), and the oxide ion's by 9%. Against the RPA at the same structures, 131 barriers of F, Cl, N₂ and the oxide ion differed by 8% in r²SCAN, 4% in HSE06, 5% in DD-PBE0 and 14% in HISS (root mean squares, over their mean of 1.3 eV). These defects' prefactors weren't tested, and nor was the harmonic approximation.", "lab_check": "We know of no measured barrier or rate that is surely this defect's, so these values are unchecked.", "cell": {"atoms": "Ga60 Zn12 O102", "side_Å": 12.78, "film's_density_g/cm³": 5.2}, "site": "cell 4, site 169, an O that was chosen at random, apart from its cell's others", "charges": [{"charge": "−1", "start": {"it_is": "a chloride ion", "its_anions": [{"atom": "Cl", "its_metals_(and_how_many_O_each_has)": "Ga at 2.34 Å (4 O), Ga at 2.42 Å (4 O)", "Bader_charge_e": -0.65}]}, "search": "21 relaxations at neighbouring places, 20 NEBs and 15 saddles, some of which may be the same", "hops": [{"hop": "Cl moves to another place", "its_move_Å": 1.81, "its_metals": {"kept": "none", "lost": "Ga2", "gained": "GaZn"}, "saddles_on_the_way": 2, "film's_change": {"furthest_move": "Cl by 1.81 Å", "move_over_0.5_Å": "1 Cl and 6 O", "bonds_broken": "3 Ga–O and 1 Zn–O", "bonds_made": "3 Ga–O and 2 Zn–O"}, "saddle": {"its_unstable_mode_moves_most": "O", "its_anions": [{"atom": "Cl", "its_metals_(and_how_many_O_each_has)": "Ga at 2.39 Å (5 O), Ga at 2.50 Å (4 O)", "Bader_charge_e": -0.66}], "moving_O's_metals": "Ga at 1.88 Å (4 O), Zn at 1.91 Å (4 O), Ga at 2.19 Å (5 O), Ga at 2.19 Å (5 O)", "atoms_within_3.5_Å_of_the_moving_O_xyz": "O 0.00 0.00 0.00; Ga 0.06 0.60 -1.78; Zn -1.10 -1.46 0.57; Ga -0.72 1.81 1.00; Ga 1.83 0.99 0.67; O 0.77 2.27 -0.19; O 0.70 1.10 2.12; O -0.79 -0.92 -2.48; Cl -2.60 1.12 -0.30; O 2.94 -0.22 -0.16; O -0.49 -3.07 -0.46; O 1.73 0.90 -2.55; O -2.87 -1.82 -0.48; O -0.89 1.83 -2.79", "imaginary_wavenumber_cm⁻¹": 64}, "end": {"it_is": "a chloride ion", "its_anions": [{"atom": "Cl", "its_metals_(and_how_many_O_each_has)": "Ga at 2.25 Å (4 O), Zn at 2.69 Å (4 O)", "Bader_charge_e": -0.66}]}, "end_over_the_start_eV": {"r²SCAN": 0.3, "HSE06": 0.41, "DD-PBE0": 0.48, "HISS": 0.62, "HSE06, relaxed": 0.4}, "barrier_eV": {"r²SCAN": 0.49, "HSE06": 0.57, "DD-PBE0": 0.65, "HISS": 0.79, "HSE06, relaxed": 0.57}, "barrier's_range_across_methods": {"eV": 0.3, "percent_of_their_mean": 49}, "zero-point_change_eV": -0.07, "rates": {"100 °C": {"prefactor_THz": 51.0, "log10_of_the_rate_per_second": {"r²SCAN": 7.0, "HSE06": 6.0, "DD-PBE0": 5.0, "HISS": 3.0, "HSE06, relaxed": 6.0}, "range_in_decades": 4.0}, "250 °C": {"prefactor_THz": 38.0, "log10_of_the_rate_per_second": {"r²SCAN": 8.8, "HSE06": 8.1, "DD-PBE0": 7.3, "HISS": 5.9, "HSE06, relaxed": 8.1}, "range_in_decades": 2.9}, "400 °C": {"prefactor_THz": 33.0, "log10_of_the_rate_per_second": {"r²SCAN": 9.8, "HSE06": 9.3, "DD-PBE0": 8.7, "HISS": 7.6, "HSE06, relaxed": 9.3}, "range_in_decades": 2.2}}}, {"hop": "Cl moves to another place", "its_move_Å": 2.45, "its_metals": {"kept": "Ga", "lost": "Ga", "gained": "Zn"}, "saddles_on_the_way": 3, "film's_change": {"furthest_move": "Cl by 2.45 Å", "move_over_0.5_Å": "1 Cl and 4 O", "bonds_broken": "1 Ga–O and 1 Zn–O", "bonds_made": "1 Ga–O"}, "saddle": {"its_unstable_mode_moves_most": "Cl", "its_anions": [{"atom": "Cl", "its_metals_(and_how_many_O_each_has)": "Ga at 2.32 Å (4 O)", "Bader_charge_e": -0.7}], "atoms_within_3.5_Å_of_the_moving_Cl_xyz": "Cl 0.00 0.00 0.00; Ga 1.19 1.63 1.16; Ga -2.18 -1.67 0.01; O 1.63 2.20 -0.58; O 1.33 -0.82 -2.38; O 0.07 0.96 2.69; Ga 2.03 0.89 -1.85; O -1.38 -2.03 1.61; O -1.37 -2.15 -1.71; O -3.12 -0.11 -0.01; Ga -0.42 -1.09 -2.94; Ga -0.67 -0.82 3.12; O -1.60 0.34 -3.00", "imaginary_wavenumber_cm⁻¹": 70}, "end": {"it_is": "a chloride ion", "its_anions": [{"atom": "Cl", "its_metals_(and_how_many_O_each_has)": "Ga at 2.43 Å (4 O), Zn at 2.76 Å (4 O)", "Bader_charge_e": -0.7}]}, "end_over_the_start_eV": {"r²SCAN": 0.34, "HSE06": 0.43, "DD-PBE0": 0.51, "HISS": 0.65, "HSE06, relaxed": 0.37}, "barrier_eV": {"r²SCAN": 0.58, "HSE06": 0.62, "DD-PBE0": 0.68, "HISS": 0.79, "HSE06, relaxed": 0.62}, "barrier's_range_across_methods": {"eV": 0.21, "percent_of_their_mean": 32}, "zero-point_change_eV": -0.05, "rates": {"100 °C": {"prefactor_THz": 130.0, "log10_of_the_rate_per_second": {"r²SCAN": 6.3, "HSE06": 5.7, "DD-PBE0": 4.9, "HISS": 3.5, "HSE06, relaxed": 5.7}, "range_in_decades": 2.9}, "250 °C": {"prefactor_THz": 110.0, "log10_of_the_rate_per_second": {"r²SCAN": 8.5, "HSE06": 8.0, "DD-PBE0": 7.5, "HISS": 6.4, "HSE06, relaxed": 8.0}, "range_in_decades": 2.0}, "400 °C": {"prefactor_THz": 98.0, "log10_of_the_rate_per_second": {"r²SCAN": 9.7, "HSE06": 9.3, "DD-PBE0": 8.9, "HISS": 8.1, "HSE06, relaxed": 9.3}, "range_in_decades": 1.6}}}]}], "note_on_the_runs": "A run of rough relaxations has up to four, with the time of all and the steps of the longest.", "run_times": ["rough r²SCAN relaxations of a search, in our DFT code, 6 runs (175 atoms): 90 to 873 s each on 4 vCPUs (AMD EPYC).", "rough r²SCAN bands, with their saddles and descents, in our DFT code, 20 runs (175 atoms): 306 to 3,878 s each on 4 vCPUs (AMD EPYC, AMD EPYC 9755, Intel Xeon).", "r²SCAN saddle search and single point, in our DFT code, 2 runs (175 atoms): 347 to 394 s each on 8 vCPUs (AMD EPYC 9755, Intel Xeon 6975P-C).", "single points in HSE06, DD-PBE0, HISS, with the search for lower states, in our DFT code, 4 runs (175 atoms): 38 to 48 s each on one H100.", "HSE06 saddle search and single point, in our DFT code, 2 runs (175 atoms): 25 to 41 s each on one H100.", "r²SCAN relaxation and single point, in our DFT code, 2 runs (175 atoms): 236 to 261 s each on 8 vCPUs (AMD EPYC 9755).", "HSE06 relaxation and single point, in our DFT code, 2 runs (175 atoms): 23 s each on one H100.", "the whole cell's rough r²SCAN force constants, by finite differences, in our DFT code, 3 runs (175 atoms): 172 to 208 s each on one H100."]}